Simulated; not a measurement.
{"formula": "Y10Ga3As3", "space_group": "P-62m", "property": "a calculation that gave no result", "of": {"calculation": "magnetocrystalline anisotropy", "settings": {"functional": "r2SCAN", "self-consistent": false}}, "method": {"name": "magnetocrystalline anisotropy, for the crystal as relaxed in r²SCAN", "program": "dft"}, "caution": "The crystal's structure or ground state is in some doubt; see the notes after the results.", "structure": {"cell": {"a": 8.499, "c": 6.442}, "sites": [["Y", "3f", 0.2412, 0, 0], ["Y", "3g", 0.7566, 0, 0.5], ["Y", "4h", "1/3", "2/3", 0.2478], ["Ga", "3f", 0.6046, 0, 0], ["As", "3g", 0.391, 0, 0.5]], "relaxed_in": "r²SCAN", "starting_structure": "a guess, made by putting other elements into a known structure and scaling its cell"}, "ground_state": {"method": "r²SCAN", "program": "dft", "energy_above_hull_meV_per_atom": 32, "magnetic_order": "ferromagnetic", "kind_of_order_is_decided_in_this_method": false}, "notes_on_the_results": {"notes": ["The anisotropy is not settled, since the spins' response to spin–orbit coupling could not be solved.", "The remaining notes are on the crystal's structure and ground state.", "The magnetic order is undecided, since the lowest states are too close to rank with confidence. DFT often gives a metal weak moments that the real one lacks, so this one's may not be real."]}, "run_times": {"this_calculation": ["r²SCAN single point with force-theorem magnetic anisotropy, stopped by an error (16 atoms, 150 k-points, spin-polarised): 3.3 min on 16 vCPUs (Intel Xeon)."]}}